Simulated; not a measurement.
{"material": "F-43m BAs(110) on F-43m CdSe(110)", "family": "junctions of semiconductors and insulators", "design": {"substrate": "CdSe F-43m", "film": "BAs", "fit": 1}, "method": "One abrupt interface between two stoichiometric slabs in vacuum, at 0 K, with the film strained to the substrate. Each crystal was relaxed beforehand in r²SCAN+rVV10 in VASP. The learned potential PET-MAD ranked its faces and endings, and with D3 chose the arrangement, and but for a ferromagnet set the film's thinning and inner displacements and each slab's far face, which DFT holds as they are. r²SCAN+rVV10 in our DFT code (PAW, 480 eV, dipole correction) relaxed up to 6 Å on each side of the interface, and the same atoms of each slab alone, for up to three pairs of endings. The values are those of the pair with the highest work of separation less what its two cuts cost in the potential. Band edges are those of the unstrained bulk crystals in HSE06, plus any spin–orbit shift from r²SCAN in VASP, lined up by the atoms' potentials in each slab's middle, and followed to the interface along any field there.", "check_against_measurements": {"summary": "The valence offsets were compared with published measurements on 103 pairs, whatever face was measured, and the conduction offsets on 40, many of them derived from measured gaps. They were 0.91 and 0.93 eV off (root mean square). Half of the valence offsets were within 0.38 eV, but 19 missed by over 1 eV, and the worst by 3.9 eV. Sorted afterwards, those with a face that is said to be made neutral by a partly filled plane, or with a warning of a field, did no better than predicting no change, and those with a gap of over 6 eV were about 1.2 eV off. The work and the dipole are unchecked. About a fifth of the library was added after this comparison: most of its magnets, ordered alloys and semimetals, every crystal of over 24 atoms, and those with Pr, Nd or a noble gas.", "properties": {"valence offset": {"bar": "missed, with a mean error in a change of 0.92 eV, against a bar of 0.35 and 1.76 for predicting no change", "least_change_taken_as_resolved": "0.95 eV"}, "conduction offset": {"bar": "missed, with a mean error in a change of 0.70 eV, against a bar of 0.35 and 1.42 for predicting no change", "least_change_taken_as_resolved": "0.95 eV"}}}, "known_limit": "Our DFT code often warns that a k-mesh, which is shifted off Γ, lacks the crystal's symmetry. For 107 bulk crystals with that warning, the HSE06 gaps were within 0.1 eV of VASP's. Its effect on the slabs is untested.", "warnings": ["Nothing tests whether the two crystals would react, or whether this interface could be grown. Other faces, endings or oxygen contents can give very different values."], "caution": "Some of these results are doubtful; see the notes after them.", "substrate": {"formula": "CdSe", "space_group": "F-43m", "lattice_lengths_A": [6.111, 6.111, 6.111], "face": "(110)", "cells_in_the_ending": 1, "outer_planes_before_relaxing": "CdSe, CdSe at 2.2 Å", "hse06_gap_eV": 1.39, "spin_orbit_coupling_included": true, "bare_ionisation_energy_eV": 6.18, "bare_electron_affinity_eV": 4.79}, "film": {"formula": "BAs", "space_group": "F-43m", "lattice_lengths_A": [4.78, 4.78, 4.78], "face": "(110)", "cells_in_the_ending": 1, "outer_planes_before_relaxing": "BAs, BAs at 1.7 Å", "hse06_gap_eV": 1.75, "spin_orbit_coupling_included": true, "bare_ionisation_energy_eV": 5.73, "bare_electron_affinity_eV": 3.98}, "fit": "3 cells of BAs(110) on 2 of CdSe(110), with [1-1-2] along [001], in 52.8 Å² and 128 atoms; the film is strained by +4.4% and +4.4% in the plane and −1.0% along its normal", "values": {"valence_offset_eV": 0.95, "conduction_offset_eV": 1.31, "work_of_separation_J_per_m2": 0.76, "shortest_distance_across_A": 2.08, "interface_dipole_eV": 0.5, "alignment": "staggered (type II), with the lower conduction edge in CdSe and the higher valence edge in BAs"}, "standard_errors": {"valence_offset_eV": 0.2, "conduction_offset_eV": 0.2}, "definitions": {"valence_offset_eV": "The film's valence edge less the substrate's.", "conduction_offset_eV": "The film's conduction edge less the substrate's.", "work_of_separation_J_per_m2": "The energy to part the interface into two relaxed slabs, with the film still strained.", "shortest_distance_across_A": "The shortest distance between an atom of the substrate and one of the film.", "interface_dipole_eV": "How far joining raises the film's levels against the substrate's, from where a common vacuum level puts them.", "standard_errors": "Rough allowances for tied endings, a field in a slab or charge in r²SCAN's bands. They aren't statistical, and leave out the method's own error."}, "search": ["the learned potential PET-MAD, with D3's dispersion, relaxed 32 placings, and has a work of separation of 0.79 J/m² for this one", "CdSe ends, before relaxing and in one cell of its face, in CdSe, CdSe at 2.2 Å", "BAs ends, before relaxing and in one cell of its face, in BAs, BAs at 1.7 Å"], "other_endings": [], "bonding": "shortest distance across 2.08 Å (B–Se, the film's atom first); contacts within 1.17 times their covalent radii and 0.7 Å of both atoms' shortest: B–Se 1.9 per nm² at 2.08 Å, B–Cd 1.9 per nm² at 2.24 Å, As–Se 1.9 per nm² at 2.48 Å, As–Cd 1.9 per nm² at 2.55 Å", "structure": {"cell_A": [[0.0, 6.111, 0.0], [-8.642, 0.0, 0.0], [0.0, 0.0, 60.48]], "symbols": "Cd Se Cd Se Cd Se Cd Se Cd Se Cd Se Cd Se Cd Se Cd Se Cd Se Cd Se Cd Se Cd Se Cd Se Cd Se Cd Se Cd Se Cd Se Cd Se Cd Se Cd Se Cd Se B As B As B As B As B As B As B As B As B As B As B As B As B As B As B As B As B As B As B As B As B As B As B As B As B As B As B As B As B As B As B As B As B As B As B As B As B As B As B As B As B As B As", "substrate_atoms": 44, "positions_from_the_learned_potential_A": [[-4.32, 0.48, 8.25], [-2.15, 1.69, 7.52], [-2.16, 3.07, 9.74], [-4.32, 4.6, 9.91], [-4.32, 0.04, 12.07], [-2.16, 1.57, 11.98], [-2.16, 3.06, 14.17], [-4.32, 4.58, 14.17], [-4.32, 0.0, 16.33], [-2.16, 1.53, 16.33], [-2.16, 3.06, 18.49], [-4.32, 4.58, 18.49], [-4.32, 0.0, 20.65], [-2.16, 1.53, 20.65], [-2.16, 3.06, 22.82], [-4.32, 4.58, 22.82], [-4.25, 0.13, 24.87], [-2.13, 1.64, 25.07], [-2.2, 3.07, 27.39], [-4.29, 4.6, 26.96], [-4.77, 5.13, 29.44], [-2.63, 1.13, 29.18], [-8.64, 0.48, 8.25], [-6.48, 1.69, 7.52], [-6.48, 3.07, 9.74], [-8.64, 4.6, 9.91], [-8.64, 0.04, 12.07], [-6.48, 1.57, 11.98], [-6.48, 3.06, 14.17], [0.0, 4.58, 14.17], [0.0, 0.0, 16.33], [-6.48, 1.53, 16.33], [-6.48, 3.06, 18.49], [0.0, 4.58, 18.49], [0.0, 0.0, 20.65], [-6.48, 1.53, 20.65], [-6.48, 3.06, 22.82], [0.0, 4.58, 22.82], [-0.13, 6.06, 24.97], [-6.55, 1.44, 24.92], [-6.44, 3.15, 26.85], [-0.02, 4.63, 27.2], [-0.03, 0.5, 29.01], [-6.74, 2.49, 29.46], [-6.12, 2.92, 52.48], [-5.25, 4.75, 52.96], [-3.09, 1.7, 51.24], [-5.21, 1.64, 51.25], [-5.98, 2.73, 49.56], [-5.25, 4.75, 49.56], [-5.97, 5.78, 47.89], [-5.24, 1.69, 47.89], [-5.97, 2.72, 46.22], [-5.24, 4.75, 46.22], [-5.97, 5.78, 44.54], [-5.24, 1.69, 44.54], [-5.97, 2.72, 42.87], [-5.24, 4.75, 42.87], [-3.09, 1.7, 41.2], [-5.24, 1.69, 41.2], [-5.97, 2.72, 39.52], [-5.24, 4.75, 39.52], [-5.97, 5.78, 37.85], [-5.24, 1.69, 37.85], [-5.97, 2.72, 36.18], [-5.24, 4.75, 36.18], [-5.97, 5.77, 34.52], [-5.23, 1.68, 34.51], [-5.99, 2.75, 32.87], [-5.2, 4.73, 32.88], [-5.93, 5.75, 31.29], [-5.29, 1.64, 31.26], [-0.36, 0.88, 52.48], [-8.13, 2.71, 52.96], [-5.97, 5.77, 51.24], [-8.09, 5.71, 51.25], [-0.22, 0.69, 49.56], [-8.13, 2.71, 49.56], [-0.21, 3.74, 47.89], [-8.12, 5.76, 47.89], [-0.21, 0.68, 46.22], [-8.12, 2.71, 46.22], [-0.21, 3.74, 44.54], [-8.12, 5.76, 44.54], [-0.21, 0.68, 42.87], [-8.12, 2.71, 42.87], [-5.97, 5.78, 41.2], [-8.12, 5.76, 41.2], [-0.21, 0.68, 39.52], [-8.12, 2.71, 39.52], [-0.21, 3.74, 37.85], [-8.12, 5.76, 37.85], [-0.21, 0.68, 36.18], [-8.12, 2.71, 36.18], [-0.22, 3.74, 34.52], [-8.13, 5.76, 34.52], [-0.22, 0.67, 32.84], [-8.12, 2.66, 32.85], [-0.36, 3.89, 31.53], [-8.02, 5.67, 31.27], [-3.24, 4.96, 52.48], [-2.37, 0.67, 52.96], [-0.21, 3.74, 51.24], [-2.33, 3.67, 51.25], [-3.1, 4.76, 49.56], [-2.37, 0.68, 49.56], [-3.09, 1.7, 47.89], [-2.36, 3.73, 47.89], [-3.09, 4.76, 46.22], [-2.36, 0.67, 46.22], [-3.09, 1.7, 44.54], [-2.36, 3.73, 44.54], [-3.09, 4.76, 42.87], [-2.36, 0.67, 42.87], [-0.21, 3.74, 41.2], [-2.36, 3.73, 41.2], [-3.09, 4.76, 39.52], [-2.36, 0.67, 39.52], [-3.09, 1.7, 37.85], [-2.36, 3.73, 37.85], [-3.09, 4.76, 36.18], [-2.36, 0.67, 36.18], [-3.08, 1.72, 34.48], [-2.36, 3.75, 34.51], [-3.07, 4.78, 32.84], [-2.37, 0.69, 32.77], [-3.07, 1.83, 31.07], [-2.38, 3.83, 31.09]], "relaxed_positions_A": [[-4.32, 0.48, 8.25], [-2.15, 1.69, 7.52], [-2.16, 3.07, 9.74], [-4.32, 4.6, 9.91], [-4.32, 0.04, 12.07], [-2.16, 1.57, 11.98], [-2.16, 3.06, 14.17], [-4.32, 4.58, 14.17], [-4.32, 0.0, 16.33], [-2.16, 1.53, 16.33], [-2.16, 3.06, 18.49], [-4.32, 4.58, 18.49], [-4.32, 0.0, 20.65], [-2.16, 1.53, 20.65], [-2.16, 3.06, 22.82], [-4.32, 4.58, 22.82], [-4.24, 0.14, 24.89], [-2.13, 1.67, 25.08], [-2.2, 3.08, 27.47], [-4.3, 4.57, 26.93], [-4.83, 5.11, 29.42], [-2.63, 1.08, 29.19], [-8.64, 0.48, 8.25], [-6.48, 1.69, 7.52], [-6.48, 3.07, 9.74], [-8.64, 4.6, 9.91], [-8.64, 0.04, 12.07], [-6.48, 1.57, 11.98], [-6.48, 3.06, 14.17], [0.0, 4.58, 14.17], [0.0, 0.0, 16.33], [-6.48, 1.53, 16.33], [-6.48, 3.06, 18.49], [0.0, 4.58, 18.49], [0.0, 0.0, 20.65], [-6.48, 1.53, 20.65], [-6.48, 3.06, 22.82], [0.0, 4.58, 22.82], [-0.15, 6.07, 24.97], [-6.55, 1.43, 24.9], [-6.46, 3.13, 26.85], [-0.03, 4.64, 27.18], [-0.01, 0.53, 28.98], [-6.75, 2.51, 29.46], [-6.11, 2.92, 52.48], [-5.24, 4.74, 52.96], [-3.08, 1.7, 51.24], [-5.2, 1.64, 51.25], [-5.97, 2.73, 49.56], [-5.24, 4.75, 49.56], [-5.96, 5.78, 47.89], [-5.23, 1.69, 47.89], [-5.96, 2.72, 46.22], [-5.23, 4.74, 46.22], [-5.96, 5.78, 44.54], [-5.23, 1.69, 44.54], [-5.96, 2.72, 42.87], [-5.23, 4.74, 42.87], [-3.08, 1.7, 41.2], [-5.23, 1.69, 41.2], [-5.96, 2.72, 39.52], [-5.23, 4.74, 39.52], [-5.96, 5.78, 37.85], [-5.23, 1.69, 37.85], [-5.96, 2.72, 36.18], [-5.23, 4.74, 36.18], [-5.96, 5.77, 34.52], [-5.23, 1.68, 34.51], [-5.98, 2.75, 32.86], [-5.2, 4.74, 32.87], [-5.93, 5.76, 31.27], [-5.28, 1.63, 31.26], [-0.35, 0.88, 52.48], [-8.12, 2.71, 52.96], [-5.96, 5.77, 51.24], [-8.08, 5.71, 51.25], [-0.21, 0.69, 49.56], [-8.12, 2.71, 49.56], [-0.2, 3.74, 47.89], [-8.11, 5.76, 47.89], [-0.2, 0.68, 46.22], [-8.11, 2.71, 46.22], [-0.2, 3.74, 44.54], [-8.11, 5.76, 44.54], [-0.2, 0.68, 42.87], [-8.11, 2.71, 42.87], [-5.96, 5.78, 41.2], [-8.11, 5.76, 41.2], [-0.2, 0.68, 39.52], [-8.11, 2.71, 39.52], [-0.2, 3.74, 37.85], [-8.11, 5.76, 37.85], [-0.2, 0.68, 36.18], [-8.11, 2.71, 36.18], [-0.22, 3.74, 34.52], [-8.12, 5.76, 34.51], [-0.21, 0.66, 32.83], [-8.11, 2.65, 32.84], [-0.36, 3.89, 31.52], [-8.03, 5.66, 31.25], [-3.23, 4.96, 52.48], [-2.36, 0.67, 52.96], [-0.2, 3.74, 51.24], [-2.32, 3.67, 51.25], [-3.09, 4.76, 49.56], [-2.36, 0.68, 49.56], [-3.08, 1.7, 47.89], [-2.35, 3.73, 47.89], [-3.08, 4.76, 46.22], [-2.35, 0.67, 46.22], [-3.08, 1.7, 44.54], [-2.35, 3.73, 44.54], [-3.08, 4.76, 42.87], [-2.35, 0.67, 42.87], [-0.2, 3.74, 41.2], [-2.35, 3.73, 41.2], [-3.08, 4.76, 39.52], [-2.35, 0.67, 39.52], [-3.08, 1.7, 37.85], [-2.35, 3.73, 37.85], [-3.08, 4.76, 36.18], [-2.35, 0.67, 36.18], [-3.07, 1.71, 34.48], [-2.35, 3.74, 34.5], [-3.06, 4.77, 32.83], [-2.37, 0.68, 32.77], [-3.08, 1.82, 31.08], [-2.38, 3.82, 31.06]], "largest_force_eV_per_A": 0.011}, "notes_on_the_results": {"warnings": ["In the slab of BAs, the elements' potentials have shifted from the bulk's by amounts that differ by 0.28 eV, and their mean places its edges.", "In r²SCAN's narrower gaps the two crystals' bands overlap, so charge that passes between them may make the offsets too small."]}, "run_times": ["structure search with the learned potential PET-MAD and D3 (128 atoms): 290 s on 16 vCPUs (AMD EPYC).", "r²SCAN+rVV10 potentials and edges of a bulk crystal in our DFT code, 2 runs (2 atoms): 4 to 6 s each on 16 vCPUs (AMD EPYC, Intel Xeon).", "HSE06 band edges of a bulk crystal in our DFT code, 2 runs (2 atoms): 8 to 11 s each on 16 vCPUs (Intel Xeon).", "r²SCAN+rVV10 relaxation of a slab in our DFT code, 3 runs (44 to 128 atoms): 37 to 381 s each on 16 vCPUs (AMD EPYC).", "r²SCAN+rVV10 single point of a slab in our DFT code, 3 runs (44 to 128 atoms): 63 to 231 s each on 16 vCPUs (AMD EPYC, Intel Xeon)."]}